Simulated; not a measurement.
{"formula": "Ra3Hf2O7", "space_group": "I4/mmm", "property": "effective masses", "method": {"name": "r²SCAN without spin–orbit coupling or phonons, as the bare bands' conductivity masses, averaged over each edge's carriers at 300 K", "program": "The DFT code and BoltzTraP2 26.3.1", "known_error": "In our tests against HSE06 with spin–orbit coupling, r²SCAN's mean masses were 8% off for the electrons of 12 semiconductors and 13% off for the holes of nine, which were mostly too light."}, "notes": ["A carrier's mass is the harmonic mean over directions.", "The distance to the next band is the least at one k-point, among the states within 0.1 eV of the edge.", "Spin–orbit coupling on its heavy atoms can change the masses markedly.", "Coordinates of k are in the reciprocal axes of the conventional cell.", "The remaining notes are on the crystal's structure and ground state.", "Nearly all the compounds of Ra from which the hull is built are copies of like elements' compounds, so a missing competing phase is likelier than usual.", "The gap in r²SCAN is typically 20 to 30% too narrow, by our tests."], "values": {"electron_mass_mₑ": 0.66, "electron_masses_by_direction_mₑ": {"in the ab plane": 0.46, "along c": 6.7}, "electron_density_of_states_mass_mₑ": 1.4, "effective_density_of_conduction_states_at_300_K_per_cm3": 4.4e+19, "conduction_bottom_at": "Γ", "distance_to_the_next_conduction_band_eV": 0.0, "hole_mass_mₑ": 2.0, "hole_masses_by_direction_mₑ": {"in the ab plane": 3.0, "along c": 1.1}, "hole_density_of_states_mass_mₑ": 4.7, "effective_density_of_valence_states_at_300_K_per_cm3": 2.5e+20, "valence_top_at": "near k = (0.19, 0, 0)", "distance_to_the_next_valence_band_eV": 0.0}, "structure": {"cell": {"a": 4.215, "c": 22.389}, "sites": [["Ra", "2a", 0, 0, 0], ["Ra", "4e", 0, 0, 0.1856], ["Hf", "4e", 0, 0, 0.4046], ["O", "2b", 0, 0, 0.5], ["O", "4e", 0, 0, 0.312], ["O", "8g", 0, 0.5, 0.095]], "relaxed_in": "r²SCAN", "starting_structure": "a guess, made by putting other elements into another crystal's structure, with its cell estimated from like compounds, by learned potentials and a fit to DFT's volumes"}, "ground_state": {"method": "r²SCAN", "program": "dft", "energy_above_hull_meV_per_atom": 0, "magnetic_order": "none"}, "run_times": {"this_property": ["r²SCAN single point with band energies, 2 runs (12 atoms, 49 k-points): 7 s (bands at 1 k-point) and 13 s (bands at 35 k-points) on 4 vCPUs (AMD EPYC).", "r²SCAN single point with band energies, 5 runs (12 atoms, 49 k-points): from 8 s (bands at 190 k-points) to 38 s (bands at 320 k-points) on 16 vCPUs, summing to 96 s.", "BoltzTraP2, band interpolation and Boltzmann transport (12 atoms, 13 bands, 696 irreducible k-points): 24 s on 4 vCPUs (Intel Xeon).", "Together these used 29 vCPU-minutes."]}}